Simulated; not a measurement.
{"formula": "CaRuF5", "space_group": "P2_1/c", "property": "orbital make-up of the electronic states", "method": {"name": "r²SCAN, with Löwdin's projections of the states", "program": "our DFT code", "known_error": "In our tests on 61 crystals, our DFT code and VASP agreed within 0.05 eV on a centre and 1 point on a share nine times in ten, but another choice of orbitals often changes a share by 10 to 60% of itself, and typically moves a centre by 0.1 eV, or by 0.3 for an early metal's d and 0.7 for a metal's p."}, "notes": ["Our DFT code projects the states on free atoms' orbitals, made orthogonal by Löwdin's method, and our own script averages over energy, so counts and shares are approximate.", "A shell's centre is the mean energy of the middle 80% of its filled states, over all its element's atoms, and its marks are the means around their 10% and 90% points. Its count includes its share of the bonds, so a formally empty shell has one too.", "What a shell has below the lowest energy that is counted, as in the 2s bands of N, O and F, is left out, so its count can be short.", "Energies are from the valence-band top, and states are counted down to −12 eV. A shell may have gaps between its marks, so its centre is a mean and needn't be a level. Weight in a distant band can pull a mark far out, and the centre too.", "The shares of the highest filled and the lowest empty state are means over any states that are degenerate with them. Those within 0.3 eV can differ, since a flatter band nearby can outweigh that state.", "The rest of the states lies in shells that aren't named, such as most elements' outer s, or in no orbital, as between the atoms. Most metals' empty p shells aren't projected on, so their neighbours' counts and shares take in part of that weight.", "The empty d shell of Ca is projected on for the shares, and not for the counts.", "The d shell of Ca is wide enough to take in part of the neighbours' states, so its weight in the filled states can be too high.", "The remaining notes are on the crystal's structure and ground state.", "r²SCAN can choose the wrong magnetic order, or give one to a crystal that really has none."], "caution": "The crystal's structure or ground state is in some doubt; see the notes after the results.", "structure": {"cell": {"a": 5.458, "b": 10.388, "c": 7.608, "beta": 109.69}, "sites": [["Ca", "4e", 0.0371, 0.0204, 0.2573], ["Ru", "4e", 0.388, 0.2467, 0.6017], ["F", "4e", 0.0913, 0.1211, 0.5558], ["F", "4e", 0.1398, 0.1091, -0.0015], ["F", "4e", 0.3169, 0.6389, 0.3593], ["F", "4e", 0.3744, 0.1781, 0.3475], ["F", "4e", 0.3818, 0.6027, 0.7937]], "relaxed_in": "r²SCAN", "starting_structure": "a guess, made by putting other elements into another crystal's structure, and relaxing or resizing it with learned potentials"}, "values": {"filled_shells": {"Ru 4d": {"electrons_per_atom": 6.0, "centre_eV": -2.34, "lower_mark_eV": -7.1, "upper_mark_eV": -0.1}, "F 2p": {"electrons_per_atom": 5.6, "centre_eV": -5.46, "lower_mark_eV": -7.1, "upper_mark_eV": -4.0}}, "shares_within_0.3_eV_of_the_valence_band_top_percent": {"Ru 4d": 81, "F 2p": 17, "Ca 3d": 1, "the rest": 2}, "shares_within_0.3_eV_of_the_conduction_band_bottom_percent": {"Ru 4d": 82, "F 2p": 15, "Ca 3d": 1, "the rest": 1}, "shares_of_the_highest_filled_state_percent": {"Ru 4d": 78, "F 2p": 20, "the rest": 2}, "shares_of_the_lowest_empty_state_percent": {"Ru 4d": 83, "F 2p": 14, "Ca 3d": 2, "the rest": 1}}, "ground_state": {"method": "r²SCAN", "program": "our DFT code", "energy_above_hull_meV_per_atom": 38, "magnetic_order": "antiferromagnetic", "kind_of_order_is_decided_in_this_method": false}, "notes_on_the_results": {"notes": ["The remaining notes are on the crystal's structure and ground state.", "The magnetic order is undecided, since the lowest states are too close to rank with confidence.", "The gap depends on the order: in r²SCAN and on the same k-points, another state, with a net moment of 0.5 μB per formula unit, has a gap that is 0.13 eV narrower.", "Without a U, the gap in r²SCAN of a compound with moments on an open d shell can be several times too narrow.", "The ground state leaves out spin–orbit coupling, which is strong on Ru, and can change or remove the moments, and with them the order and any gap."]}, "run_times": {"this_property": ["Our DFT code, r²SCAN single point with density of states, 2 runs (28 atoms, 72 k-points, 528-point k-mesh for the density of states, spin-polarised): 3.5 to 12 min each on 16 vCPUs.", "Of these, the runs added for the analysis of the shells (methods run: r²SCAN) used 55 vCPU-minutes.", "Of these, the runs added for the analysis of the band edges (methods run: r²SCAN) used 3.1 vCPU-hours.", "A calculation may also rest on runs that weren't added for it."]}}